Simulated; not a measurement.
{"formula": "PbTiOF4", "space_group": "Pbcm", "property": "orbital make-up of the electronic states", "method": {"name": "r²SCAN+rVV10, with Löwdin's projections of the states", "program": "our DFT code", "known_error": "In our tests on 61 crystals, our DFT code and VASP agreed within 0.05 eV on a centre and 1 point on a share nine times in ten, but another choice of orbitals often changes a share by 10 to 60% of itself, and typically moves a centre by 0.1 eV, or by 0.3 for an early metal's d and 0.7 for a metal's p."}, "notes": ["Our DFT code projects the states on free atoms' orbitals, made orthogonal by Löwdin's method, and our own script averages over energy, so counts and shares are approximate.", "A shell's centre is the mean energy of the middle 80% of its filled states, over all its element's atoms, and its marks are the means around their 10% and 90% points. Its count includes its share of the bonds, so a formally empty shell has one too.", "What a shell has below the lowest energy that is counted, as in the 2s bands of N, O and F, is left out, so its count can be short.", "Energies are from the valence-band top, and states are counted down to −12 eV, or −17 for Pb 6s. A shell may have gaps between its marks, so its centre is a mean and needn't be a level. Weight in a distant band can pull a mark far out, and the centre too.", "The shares of the highest filled and the lowest empty state are means over any states that are degenerate with them. Those within 0.3 eV can differ, since a flatter band nearby can outweigh that state.", "The rest of the states lies in shells that aren't named, such as most elements' outer s, or in no orbital, as between the atoms. Most metals' empty p shells aren't projected on, so their neighbours' counts and shares take in part of that weight.", "These states are calculated without spin–orbit coupling, which would split Pb 6p.", "The remaining notes are on the crystal's structure and ground state.", "In a wide-gap oxide of Ti, V, Nb, Ta, Mo or W, the gap in r²SCAN+rVV10 is typically 0 to 15% below the measured edge of absorption, by our tests."], "structure": {"cell": {"a": 4.963, "b": 13.349, "c": 5.515}, "sites": [["Pb", "4d", 0.2155, 0.0921, 0.25], ["Ti", "4d", 0.3329, 0.8233, 0.25], ["O", "4c", 0.5229, 0.25, 0], ["F", "4d", -0.001, 0.2559, 0.25], ["F", "4d", 0.389, 0.4193, 0.25], ["F", "8e", 0.1632, 0.5812, 0.5143]], "relaxed_in": "r²SCAN+rVV10", "starting_structure": "a guess, made by putting other elements into another crystal's structure, and relaxing or resizing it with learned potentials"}, "values": {"filled_shells": {"Pb 6s": {"electrons_per_atom": 1.9, "centre_eV": -4.0, "lower_mark_eV": -6.3, "upper_mark_eV": -0.4}, "Pb 6p": {"electrons_per_atom": 0.6, "centre_eV": -3.14, "lower_mark_eV": -4.1, "upper_mark_eV": -1.1}, "Ti 3d": {"electrons_per_atom": 1.8, "centre_eV": -3.06, "lower_mark_eV": -4.2, "upper_mark_eV": -0.9}, "O 2p": {"electrons_per_atom": 4.8, "centre_eV": -1.53, "lower_mark_eV": -3.6, "upper_mark_eV": -0.3}, "F 2p": {"electrons_per_atom": 5.6, "centre_eV": -2.53, "lower_mark_eV": -4.1, "upper_mark_eV": -1.2}}, "shares_within_0.3_eV_of_the_valence_band_top_percent": {"O 2p": 58, "F 2p": 25, "Pb 6s": 12, "Ti 3d": 3, "Pb 6p": 1, "the rest": 1}, "shares_within_0.3_eV_of_the_conduction_band_bottom_percent": {"Ti 3d": 89, "F 2p": 7, "Pb 6p": 1, "O 2p": 1, "the rest": 1}, "shares_of_the_highest_filled_state_percent": {"O 2p": 80, "F 2p": 16, "Ti 3d": 2, "the rest": 1}, "shares_of_the_lowest_empty_state_percent": {"Ti 3d": 91, "F 2p": 5, "Pb 6p": 1, "O 2p": 1, "the rest": 1}}, "ground_state": {"method": "r²SCAN+rVV10", "program": "our DFT code", "energy_above_hull_meV_per_atom": 0, "magnetic_order": "none"}, "run_times": {"this_property": ["Our DFT code, r²SCAN+rVV10 single point with density of states (28 atoms, 75 k-points, 550-point k-mesh for the density of states): 51 s on 16 vCPUs (Intel Xeon)."]}}